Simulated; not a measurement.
{"material": "Fd-3m LiGa(110) on Pnma CaTiO₃(100)", "family": "metals on semiconductors and insulators", "design": {"substrate": "CaTiO3", "film": "LiGa", "fit": 1}, "method": "One abrupt interface between two stoichiometric slabs in vacuum, at 0 K, with the film strained to the substrate. Indices are on the axes of each space group's standard setting. Each crystal was relaxed beforehand in r²SCAN+rVV10 in VASP. The learned potential PET-MAD ranked its faces and endings, and with D3 chose the arrangement, and but for magnetic metals and some other magnets set the film's thinning and inner displacements and each slab's far face, which DFT holds as they are. r²SCAN+rVV10 in our DFT code (PAW, 480 eV, dipole correction) relaxed up to 6 Å on each side of the interface, and the same atoms of each slab alone, for up to three pairs of endings. The values are those of the pair with the highest work of separation less the cost of its two cuts, which is the potential's less what the bare slabs gain in DFT. Band edges are those of the unstrained bulk crystals in HSE06, plus any spin–orbit shift from r²SCAN in VASP, lined up by the atoms' potentials in each slab's middle, and followed to the interface along any field there.", "check_against_measurements": {"summary": "The barriers were compared with published measurements on 249 pairs, whatever face was measured and with a pair's two barriers related by its measured gap, and were 0.45 eV off for electrons and 0.53 for holes (root mean square), with the largest misses on wide gaps. Their differences between two substrates under one metal beat predicting none, though for electrons only narrowly without the gaps of over 5 eV, but those between two metals on one substrate didn't: they were 0.44 eV off against 0.38, though 70% of those measured at 0.2 eV or more had the right sign. The works were compared with those of 62 pairs, mostly from liquid drops on ceramics or glass and then raised by 28% (the median by which the solid metals' calculated surface energies exceed their liquids' measured surface tensions), and were 0.76 J/m² too high on average, most of all on nitrides, SiC and diamond, and their differences were worse than predicting none (1.04 against 0.54 J/m²). The dipole is unchecked. Where two metals' barriers were calculated to differ by 0.65 eV or more, the measured difference was typically a third of that, so a ranking of metals is the calculation's, and may not hold in real contacts. The 25 electron barriers that were calculated at 0.6 eV or less, with 1.5 eV or more for holes, were 0.5 eV too low on average. About a fifth of the library was added after this comparison: most of its magnets, ordered alloys and semimetals, every crystal of over 24 atoms, and those with Pr, Nd or a noble gas. Eleven electron barriers with those metals, seven of them Cr's, were then 0.77 eV off, or 0.43 without Cr on BN, which was 2.2 eV too low. Three more were stopped unfinished.", "properties": {"electron barrier": {"bar": "missed, with an error in a change of substrate of 0.63 eV, against a bar of 0.40 and 1.31 for predicting no change", "least_change_taken_as_resolved": "0.65 eV"}, "hole barrier": {"bar": "missed, with an error in a change of substrate of 0.80 eV, against a bar of 0.40 and 1.71 for predicting no change", "least_change_taken_as_resolved": "0.8 eV"}}, "failed": {"a barrier's change between two metals on one substrate": "an error of 0.44 eV, against a bar of 0.40 and 0.38 for predicting no change", "work of separation": "an error in a change of 1.04 J/m², against a bar of 0.45 and 0.54 for predicting no change"}}, "known_limit": "Against measurements of liquid metals on crystals with a gap, this method's works of separation did worse than predicting no change. They are those of ideal, clean faces, and can be many times the measured ones, above all on diamond, SiC and nitrides.", "warnings": ["Nothing tests how far the two crystals would react in time, or whether this interface could be grown. Other faces, endings or oxygen contents can give very different values."], "caution": "Some of these results are doubtful; see the notes after them.", "substrate": {"formula": "CaTiO3", "space_group": "Pnma", "lattice_lengths_A": [5.444, 7.62, 5.363], "face": "(100)", "cells_in_the_ending": 1, "outer_planes_before_relaxing": "O₂, CaTi₂O at 1.1 Å, CaO at 1.3 Å, O₂ at 2.3 Å", "on_the_relaxed_bare_face": "each element's outermost atom lies at a depth of 0.0 Å for O, 0.8 Å for Ca and 1.0 Å for Ti", "hse06_gap_eV": 3.93, "r2scan_rvv10_gap_without_spin_orbit_coupling_eV": 2.82, "spin_orbit_coupling_included": false, "bare_ionisation_energy_eV": 7.64, "bare_electron_affinity_eV": 3.71}, "film": {"formula": "LiGa", "space_group": "Fd-3m", "lattice_lengths_A": [6.139, 6.139, 6.139], "face": "(110)", "cells_in_the_ending": 1, "outer_planes_before_relaxing": "Li₂Ga₂, Li₂Ga₂ at 2.2 Å", "on_the_relaxed_bare_face": "each element's outermost atom lies at a depth of 0.0 Å for Li and 0.4 Å for Ga", "note": "The lattice lengths are the unstrained crystal's, and the bare levels the strained film's.", "bare_work_function_eV": 4.07}, "fit": "3 cells of LiGa(110) on 2 of CaTiO₃(100), with [1-1-2] along [010], in 81.7 Å² and 212 atoms; the film is strained by +1.3% and +0.9% in the plane and −0.2% along its normal", "values": {"electron_barrier_eV": 0.2, "hole_barrier_eV": 3.73, "work_of_separation_J_per_m2": 1.06, "shortest_distance_across_A": 1.8, "interface_dipole_eV": 0.16}, "standard_errors": {"electron_barrier_eV": 0.2, "hole_barrier_eV": 0.2, "interface_dipole_eV": 0.2}, "definitions": {"electron_barrier_eV": "The substrate's conduction edge less the Fermi level.", "hole_barrier_eV": "The Fermi level less the substrate's valence edge.", "work_of_separation_J_per_m2": "The energy to part the interface into two relaxed slabs, with the film still strained.", "shortest_distance_across_A": "The shortest distance between an atom of the substrate and one of the film.", "interface_dipole_eV": "How far joining raises the film's levels against the substrate's, from where a common vacuum level puts them.", "standard_errors": "Rough allowances for tied endings, a field in a slab, charge in r²SCAN's bands or a semimetal's gap on the k-mesh. They aren't statistical, and leave out the method's own error."}, "search": ["the learned potential PET-MAD, with D3's dispersion, relaxed 32 placings, and has a work of separation of 1.18 J/m² for this one", "CaTiO₃ ends, before relaxing and in one cell of its face, in O₂, CaTi₂O at 1.1 Å, CaO at 1.3 Å, O₂ at 2.3 Å", "LiGa ends, before relaxing and in one cell of its face, in Li₂Ga₂, Li₂Ga₂ at 2.2 Å"], "other_endings": [], "bonding": "shortest distance across 1.80 Å (Li–O, the film's atom first); contacts within 1.17 times their covalent radii and 0.7 Å of both atoms' shortest: Li–O 12.2 per nm² at 1.80–2.04 Å, Ga–O 2.4 per nm² at 1.96–2.08 Å, Ga–Ti 1.2 per nm² at 2.89 Å, Ga–Ca 2.4 per nm² at 3.15–3.21 Å", "structure": {"cell_A": [[0.0, 7.62, 0.0], [-10.725, 0.0, 0.0], [0.0, 0.0, 44.8]], "symbols": "O O Ca O Ti Ti O Ca O O O O Ca O Ti Ti O Ca O O O O Ca O Ti Ti O Ca O O O O Ca O Ti Ti O Ca O O O O Ca O Ti Ti O Ca O O O O Ca O Ti Ti O Ca O O O O Ca O Ti Ti O Ca O O O O Ca O Ti Ti O Ca O O O O Ca O Ti Ti O Ca O O O O Ca O Ti Ti O Ca O O O O Ca O Ti Ti O Ca O O O O Ca O Ti Ti O Ca O O O O Ca O Ti Ti O Ca O O O O Ca O Ti Ti O Ca O O Li Li Ga Ga Li Li Ga Ga Li Li Ga Ga Li Li Ga Ga Li Li Ga Ga Li Li Ga Ga Li Li Ga Ga Li Li Ga Ga Li Li Ga Ga Li Li Ga Ga Li Li Ga Ga Li Li Ga Ga Li Li Ga Ga Li Li Ga Ga Li Li Ga Ga Li Li Ga Ga Li Li Ga Ga Li Li Ga Ga", "substrate_atoms": 140, "positions_from_the_learned_potential_A": [[-1.7, 3.72, 6.78], [-1.7, 0.1, 6.78], [-2.67, 5.72, 7.54], [-5.0, 1.91, 7.44], [-5.59, 0.08, 7.73], [-5.59, 3.74, 7.73], [-0.07, 5.72, 7.66], [-2.77, 1.91, 7.86], [-3.71, 4.03, 8.8], [-3.71, 7.4, 8.8], [-1.03, 3.55, 9.35], [-1.03, 0.26, 9.35], [-5.33, 5.72, 10.19], [-3.07, 1.91, 10.33], [-2.76, 7.62, 10.39], [-2.76, 3.82, 10.39], [-2.29, 5.72, 10.49], [-0.09, 1.91, 10.72], [-4.24, 4.12, 11.56], [-4.24, 7.31, 11.56], [-1.56, 3.51, 12.0], [-1.56, 0.3, 12.0], [-2.73, 5.72, 12.92], [-4.95, 1.9, 13.05], [-5.36, 0.0, 13.15], [-5.36, 3.81, 13.15], [-0.41, 5.72, 13.24], [-2.64, 1.9, 13.37], [-3.8, 4.11, 14.29], [-3.8, 7.32, 14.29], [-1.12, 3.51, 14.72], [-1.12, 0.3, 14.72], [-5.32, 5.72, 15.64], [-3.09, 1.9, 15.77], [-2.68, 0.0, 15.87], [-2.68, 3.81, 15.87], [-2.27, 5.72, 15.97], [-0.04, 1.9, 16.09], [-4.24, 4.11, 17.01], [-4.24, 7.32, 17.01], [-1.56, 3.51, 17.45], [-1.56, 0.3, 17.45], [-2.73, 5.72, 18.36], [-4.95, 1.9, 18.49], [-5.36, 0.0, 18.59], [-5.36, 3.81, 18.59], [-0.41, 5.72, 18.69], [-2.64, 1.9, 18.81], [-3.83, 4.11, 19.79], [-3.79, 7.32, 19.72], [-1.11, 3.54, 20.2], [-1.12, 0.29, 20.19], [-5.28, 5.7, 21.1], [-3.07, 1.91, 21.25], [-2.73, 7.6, 21.27], [-2.67, 3.8, 21.33], [-2.33, 5.71, 21.43], [-0.04, 1.9, 21.45], [-4.21, 4.05, 22.62], [-4.31, 7.43, 22.38], [-1.58, 3.48, 22.93], [-1.59, 0.23, 22.93], [-2.75, 5.72, 23.78], [-5.07, 1.98, 24.14], [-5.27, 7.58, 24.14], [-5.56, 3.87, 24.02], [-0.52, 5.64, 24.08], [-2.78, 1.85, 23.96], [-6.37, 3.61, 25.83], [-3.66, 7.5, 24.92], [-7.07, 3.72, 6.78], [-7.07, 0.1, 6.78], [-8.03, 5.72, 7.54], [-10.36, 1.91, 7.44], [-0.23, 0.08, 7.73], [-0.23, 3.74, 7.73], [-5.43, 5.72, 7.66], [-8.14, 1.91, 7.86], [-9.08, 4.03, 8.8], [-9.08, 7.4, 8.8], [-6.4, 3.55, 9.35], [-6.4, 0.26, 9.35], [-10.69, 5.72, 10.19], [-8.43, 1.91, 10.33], [-8.12, 7.62, 10.39], [-8.12, 3.82, 10.39], [-7.65, 5.72, 10.49], [-5.45, 1.91, 10.72], [-9.61, 4.12, 11.56], [-9.61, 7.31, 11.56], [-6.92, 3.51, 12.0], [-6.92, 0.3, 12.0], [-8.09, 5.72, 12.92], [-10.32, 1.9, 13.05], [0.0, 0.0, 13.15], [0.0, 3.81, 13.15], [-5.77, 5.72, 13.24], [-8.0, 1.9, 13.37], [-9.17, 4.11, 14.29], [-9.17, 7.32, 14.29], [-6.48, 3.51, 14.72], [-6.48, 0.3, 14.72], [-10.68, 5.72, 15.64], [-8.45, 1.9, 15.77], [-8.04, 0.0, 15.87], [-8.04, 3.81, 15.87], [-7.64, 5.72, 15.97], [-5.41, 1.9, 16.09], [-9.6, 4.11, 17.01], [-9.6, 7.32, 17.01], [-6.92, 3.51, 17.45], [-6.92, 0.3, 17.45], [-8.09, 5.72, 18.36], [-10.32, 1.9, 18.49], [0.0, 0.0, 18.59], [0.0, 3.81, 18.59], [-5.77, 5.72, 18.69], [-8.0, 1.9, 18.81], [-9.13, 4.11, 19.74], [-9.17, 7.32, 19.8], [-6.46, 3.5, 20.23], [-6.46, 0.3, 20.22], [-0.0, 5.74, 21.04], [-8.44, 1.91, 21.22], [-7.97, 0.03, 21.33], [-8.03, 3.83, 21.22], [-7.59, 5.71, 21.44], [-5.4, 1.87, 21.61], [-9.64, 4.13, 22.37], [-9.57, 7.2, 22.55], [-7.03, 3.54, 23.01], [-7.02, 0.34, 23.01], [-8.04, 5.76, 23.74], [-10.32, 1.86, 23.86], [-0.01, 7.55, 23.89], [-10.62, 3.82, 23.87], [-5.74, 5.73, 24.06], [-8.05, 1.96, 24.39], [-9.26, 4.19, 25.11], [-10.05, 7.28, 25.62], [-8.13, 1.32, 38.0], [-0.24, 1.09, 38.02], [-1.9, 6.35, 37.77], [-10.04, 6.21, 37.77], [-1.04, 7.58, 35.59], [-0.18, 4.99, 35.59], [-9.09, 7.57, 35.66], [-10.01, 2.45, 35.67], [-8.21, 1.19, 33.45], [-0.16, 1.21, 33.45], [-1.96, 6.27, 33.44], [-9.99, 6.29, 33.44], [-1.12, 7.48, 31.27], [-0.15, 5.0, 31.23], [-9.15, 7.55, 31.3], [-9.98, 2.49, 31.27], [-8.21, 1.27, 29.32], [-0.31, 1.17, 29.25], [-1.98, 6.28, 28.98], [-10.03, 6.34, 29.08], [-0.8, 0.1, 26.83], [-10.57, 5.46, 25.91], [-8.92, 0.18, 27.12], [-10.02, 2.51, 27.26], [-0.98, 3.86, 38.0], [-3.82, 3.63, 38.02], [-5.47, 1.27, 37.77], [-2.89, 1.13, 37.77], [-4.61, 2.5, 35.59], [-3.76, 7.53, 35.59], [-1.94, 2.49, 35.66], [-2.86, 4.99, 35.67], [-1.06, 3.73, 33.45], [-3.73, 3.75, 33.45], [-5.53, 1.19, 33.44], [-2.84, 1.21, 33.44], [-4.63, 2.45, 31.2], [-3.77, 7.54, 31.27], [-1.95, 2.46, 31.23], [-2.83, 4.99, 31.23], [-0.97, 3.9, 28.89], [-3.71, 3.56, 28.93], [-5.52, 1.17, 28.99], [-2.88, 1.11, 29.04], [-4.99, 2.17, 26.09], [-3.66, 7.3, 26.71], [-1.88, 2.44, 26.91], [-2.8, 4.78, 26.83], [-4.55, 6.4, 38.0], [-7.39, 6.17, 38.02], [-9.05, 3.81, 37.77], [-6.47, 3.67, 37.77], [-8.19, 5.04, 35.59], [-7.33, 2.45, 35.59], [-5.51, 5.03, 35.66], [-6.44, 7.53, 35.67], [-4.64, 6.27, 33.45], [-7.31, 6.29, 33.45], [-9.11, 3.73, 33.44], [-6.42, 3.75, 33.44], [-8.16, 5.08, 31.25], [-7.31, 2.5, 31.35], [-5.5, 5.0, 31.33], [-6.45, 7.54, 31.23], [-4.63, 6.26, 29.15], [-7.37, 6.24, 28.86], [-9.01, 3.88, 29.12], [-6.37, 3.76, 29.26], [-8.03, 4.53, 26.48], [-7.14, 2.43, 27.22], [-5.41, 4.95, 27.09], [-6.45, 7.44, 26.71]], "relaxed_positions_A": [[-1.7, 3.72, 6.78], [-1.7, 0.1, 6.78], [-2.67, 5.72, 7.54], [-5.0, 1.91, 7.44], [-5.59, 0.08, 7.73], [-5.59, 3.74, 7.73], [-0.07, 5.72, 7.66], [-2.77, 1.91, 7.86], [-3.71, 4.03, 8.8], [-3.71, 7.4, 8.8], [-1.03, 3.55, 9.35], [-1.03, 0.26, 9.35], [-5.33, 5.72, 10.19], [-3.07, 1.91, 10.33], [-2.76, 7.62, 10.39], [-2.76, 3.82, 10.39], [-2.29, 5.72, 10.49], [-0.09, 1.91, 10.72], [-4.24, 4.12, 11.56], [-4.24, 7.31, 11.56], [-1.56, 3.51, 12.0], [-1.56, 0.3, 12.0], [-2.73, 5.72, 12.92], [-4.95, 1.9, 13.05], [-5.36, 0.0, 13.15], [-5.36, 3.81, 13.15], [-0.41, 5.72, 13.24], [-2.64, 1.9, 13.37], [-3.8, 4.11, 14.29], [-3.8, 7.32, 14.29], [-1.12, 3.51, 14.72], [-1.12, 0.3, 14.72], [-5.32, 5.72, 15.64], [-3.09, 1.9, 15.77], [-2.68, 0.0, 15.87], [-2.68, 3.81, 15.87], [-2.27, 5.72, 15.97], [-0.04, 1.9, 16.09], [-4.24, 4.11, 17.01], [-4.24, 7.32, 17.01], [-1.56, 3.51, 17.45], [-1.56, 0.3, 17.45], [-2.73, 5.72, 18.36], [-4.95, 1.9, 18.49], [-5.36, 0.0, 18.59], [-5.36, 3.81, 18.59], [-0.41, 5.72, 18.69], [-2.64, 1.9, 18.81], [-3.82, 4.11, 19.79], [-3.79, 7.31, 19.72], [-1.12, 3.52, 20.2], [-1.13, 0.29, 20.2], [-5.28, 5.7, 21.08], [-3.1, 1.9, 21.27], [-2.73, 7.61, 21.27], [-2.66, 3.81, 21.32], [-2.33, 5.71, 21.43], [-0.02, 1.9, 21.45], [-4.22, 4.06, 22.66], [-4.33, 7.4, 22.39], [-1.56, 3.47, 22.92], [-1.6, 0.24, 22.95], [-2.75, 5.75, 23.77], [-5.1, 1.98, 24.14], [-5.28, 7.59, 24.12], [-5.57, 3.88, 24.03], [-0.52, 5.64, 24.08], [-2.8, 1.86, 23.94], [-6.35, 3.59, 25.85], [-3.68, 7.51, 24.93], [-7.07, 3.72, 6.78], [-7.07, 0.1, 6.78], [-8.03, 5.72, 7.54], [-10.36, 1.91, 7.44], [-0.23, 0.08, 7.73], [-0.23, 3.74, 7.73], [-5.43, 5.72, 7.66], [-8.14, 1.91, 7.86], [-9.08, 4.03, 8.8], [-9.08, 7.4, 8.8], [-6.4, 3.55, 9.35], [-6.4, 0.26, 9.35], [-10.69, 5.72, 10.19], [-8.43, 1.91, 10.33], [-8.12, 7.62, 10.39], [-8.12, 3.82, 10.39], [-7.65, 5.72, 10.49], [-5.45, 1.91, 10.72], [-9.61, 4.12, 11.56], [-9.61, 7.31, 11.56], [-6.92, 3.51, 12.0], [-6.92, 0.3, 12.0], [-8.09, 5.72, 12.92], [-10.32, 1.9, 13.05], [0.0, 0.0, 13.15], [0.0, 3.81, 13.15], [-5.77, 5.72, 13.24], [-8.0, 1.9, 13.37], [-9.17, 4.11, 14.29], [-9.17, 7.32, 14.29], [-6.48, 3.51, 14.72], [-6.48, 0.3, 14.72], [-10.68, 5.72, 15.64], [-8.45, 1.9, 15.77], [-8.04, 0.0, 15.87], [-8.04, 3.81, 15.87], [-7.64, 5.72, 15.97], [-5.41, 1.9, 16.09], [-9.6, 4.11, 17.01], [-9.6, 7.32, 17.01], [-6.92, 3.51, 17.45], [-6.92, 0.3, 17.45], [-8.09, 5.72, 18.36], [-10.32, 1.9, 18.49], [0.0, 0.0, 18.59], [0.0, 3.81, 18.59], [-5.77, 5.72, 18.69], [-8.0, 1.9, 18.81], [-9.13, 4.12, 19.73], [-9.17, 7.33, 19.79], [-6.45, 3.5, 20.23], [-6.46, 0.31, 20.22], [-0.0, 5.75, 21.03], [-8.44, 1.92, 21.23], [-7.97, 0.03, 21.32], [-8.03, 3.83, 21.22], [-7.58, 5.72, 21.44], [-5.41, 1.88, 21.6], [-9.64, 4.15, 22.38], [-9.59, 7.22, 22.53], [-7.04, 3.56, 23.01], [-7.03, 0.34, 23.03], [-8.08, 5.76, 23.73], [-10.3, 1.86, 23.86], [-0.01, 7.57, 23.89], [-10.62, 3.83, 23.86], [-5.78, 5.74, 24.12], [-8.06, 1.98, 24.37], [-9.25, 4.18, 25.12], [-9.93, 7.25, 25.57], [-8.14, 1.31, 38.05], [-0.25, 1.08, 38.07], [-1.91, 6.34, 37.82], [-10.05, 6.2, 37.82], [-1.05, 7.57, 35.64], [-0.19, 4.98, 35.64], [-9.1, 7.56, 35.71], [-10.02, 2.44, 35.72], [-8.22, 1.18, 33.5], [-0.17, 1.2, 33.5], [-1.97, 6.26, 33.49], [-10.0, 6.28, 33.49], [-1.11, 7.47, 31.32], [-0.17, 4.98, 31.27], [-9.15, 7.54, 31.32], [-10.0, 2.48, 31.31], [-8.18, 1.27, 29.34], [-0.29, 1.13, 29.29], [-1.97, 6.27, 28.99], [-10.04, 6.3, 29.12], [-0.75, 0.08, 26.82], [-10.54, 5.46, 25.92], [-8.89, 0.15, 27.14], [-10.03, 2.46, 27.31], [-0.99, 3.85, 38.05], [-3.83, 3.62, 38.07], [-5.48, 1.26, 37.82], [-2.9, 1.12, 37.82], [-4.62, 2.49, 35.64], [-3.76, 7.52, 35.64], [-1.95, 2.48, 35.71], [-2.87, 4.98, 35.72], [-1.07, 3.72, 33.5], [-3.74, 3.74, 33.5], [-5.54, 1.18, 33.49], [-2.85, 1.2, 33.49], [-4.62, 2.46, 31.25], [-3.78, 7.53, 31.31], [-1.95, 2.45, 31.25], [-2.84, 4.98, 31.25], [-0.98, 3.85, 28.91], [-3.73, 3.56, 28.94], [-5.51, 1.15, 29.04], [-2.87, 1.11, 29.08], [-4.93, 2.16, 26.11], [-3.6, 7.32, 26.72], [-1.88, 2.4, 26.9], [-2.78, 4.77, 26.83], [-4.56, 6.39, 38.05], [-7.4, 6.16, 38.07], [-9.06, 3.8, 37.82], [-6.48, 3.66, 37.82], [-8.2, 5.03, 35.64], [-7.34, 2.44, 35.64], [-5.52, 5.02, 35.71], [-6.44, 7.52, 35.72], [-4.65, 6.26, 33.5], [-7.32, 6.28, 33.5], [-9.12, 3.72, 33.49], [-6.42, 3.74, 33.49], [-8.16, 5.06, 31.29], [-7.31, 2.48, 31.39], [-5.49, 5.0, 31.35], [-6.44, 7.53, 31.27], [-4.61, 6.25, 29.16], [-7.37, 6.2, 28.9], [-9.01, 3.87, 29.14], [-6.37, 3.74, 29.29], [-8.02, 4.53, 26.49], [-7.12, 2.4, 27.21], [-5.39, 4.94, 27.11], [-6.4, 7.43, 26.78]], "largest_force_eV_per_A": 0.021}, "notes_on_the_results": {"warnings": ["The Fermi level has reached r²SCAN's own conduction band, whose carriers hold it back, so the barriers are less sure. The edges are read just behind the relaxed atoms.", "The joined cell has rearranged, moving an atom of O in CaTiO₃ by 2.7 Å and an atom of Li in LiGa by 1.2 Å, and another search could end elsewhere."]}, "run_times": ["structure search with the learned potential PET-MAD and D3 (212 atoms): 623 s on 16 vCPUs (AMD EPYC).", "r²SCAN+rVV10 potentials and edges of a bulk crystal in our DFT code (20 atoms): 10 s on 16 vCPUs (AMD EPYC).", "HSE06 band edges of a bulk crystal in our DFT code (20 atoms): 12 s on 60 vCPUs (AMD EPYC).", "r²SCAN+rVV10 relaxation of a slab in our DFT code, 3 runs (72 to 212 atoms): 64 to 844 s each on 16 vCPUs (Intel Xeon).", "r²SCAN+rVV10 single point of a slab in our DFT code (212 atoms): 248 s on 60 vCPUs (AMD EPYC).", "r²SCAN+rVV10 single point of a slab in our DFT code, 2 runs (72 to 140 atoms): 65 to 209 s each on 16 vCPUs (Intel Xeon)."]}